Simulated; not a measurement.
{"formula": "Sr2Cu3Ga", "space_group": "Fmmm", "property": "orbital make-up of the electronic states", "method": {"name": "r²SCAN, with Löwdin's projections of the states", "program": "our DFT code", "known_error": "In our tests on 61 crystals, our DFT code and VASP agreed within 0.05 eV on a centre and 1 point on a share nine times in ten, but another choice of orbitals often changes a share by 10 to 60% of itself, and typically moves a centre by 0.1 eV, or by 0.3 for an early metal's d and 0.7 for a metal's p."}, "notes": ["Our DFT code projects the states on free atoms' orbitals, made orthogonal by Löwdin's method, and our own script averages over energy, so counts and shares are approximate.", "A shell's centre is the mean energy of the middle 80% of its filled states, over all its element's atoms, and its marks are the means around their 10% and 90% points. Its count includes its share of the bonds, so a formally empty shell has one too.", "Energies are from the Fermi level, and states are counted down to −12 eV, or −17 for Ga 4s and Ga 4p. A shell may have gaps between its marks, so its centre is a mean and needn't be a level. Weight in a distant band can pull a mark far out, and the centre too.", "Densities of states are of both spins, and are converged to about 5%, except beside narrow peaks and in dips. Those at the Fermi level are averaged over about 0.1 eV, so beside a steep edge they take in its tail.", "The rest of the states lies in shells that aren't named, such as most elements' outer s, or in no orbital, as between the atoms. Most metals' empty p shells aren't projected on, so their neighbours' counts and shares take in part of that weight.", "The empty d shell of Sr is projected on for the shares, and not for the counts.", "The d shell of Sr is wide enough to take in part of the neighbours' states, so its weight at the Fermi level can be too high."], "values": {"filled_shells": {"Cu 3d": {"electrons_per_atom": 9.8, "centre_eV": -2.94, "lower_mark_eV": -3.5, "upper_mark_eV": -2.2}, "Ga 4s": {"electrons_per_atom": 1.6, "centre_eV": -6.14, "lower_mark_eV": -7.3, "upper_mark_eV": -1.7}, "Ga 4p": {"electrons_per_atom": 3.0, "centre_eV": -1.81, "lower_mark_eV": -4.1, "upper_mark_eV": -0.2}}, "states_at_the_fermi_level_per_eV_per_atom": 0.59, "mean_states_per_eV_per_atom_in_ranges_from_the_fermi_level": {"−1.5 to 0 eV": 0.43, "−0.3 to 0 eV": 0.53, "0 to 0.3 eV": 0.52, "0 to 1.5 eV": 0.63}, "shares_at_the_fermi_level_percent": {"Ga 4p": 38, "Sr 4d": 30, "Cu 3d": 9, "Ga 4s": 1, "the rest": 21}, "states_at_the_fermi_level_per_eV_per_atom_of_its_element": {"Sr 4d": 0.53, "Cu 3d": 0.1, "Ga 4s": 0.052, "Ga 4p": 1.34}}, "structure": {"cell": {"a": 8.932, "b": 8.432, "c": 14.768}, "sites": [["Sr", "8f", 0.25, 0.25, 0.25], ["Sr", "8g", 0.2436, 0, 0], ["Cu", "8i", 0, 0, 0.1669], ["Cu", "16m", 0, 0.2505, 0.4174], ["Ga", "8i", 0, 0, 0.3349]], "relaxed_in": "r²SCAN", "starting_structure": "a guess, made by putting other elements into a known structure and scaling its cell"}, "ground_state": {"method": "r²SCAN", "program": "our DFT code", "energy_above_hull_meV_per_atom": 67, "magnetic_order": "none"}, "notes_on_the_results": {"notes": ["Within 1.5 eV of the Fermi level the density of states, per eV and atom and averaged over about 0.1 eV, is highest (0.82) at +1.15 eV. Within 1.5 eV of the Fermi level it is lowest (0.30) at −0.95 eV."]}, "run_times": {"this_property": ["Our DFT code, r²SCAN single point with density of states, 2 runs (12 atoms, 7×7×7 k-mesh, 12×12×12 k-mesh for the density of states): 48 to 58 s each on 16 vCPUs (AMD EPYC).", "Of these, the runs added for the analysis of the shells (methods run: r²SCAN) used 15 vCPU-minutes.", "Of these, the runs added for the analysis of the Fermi level (methods run: r²SCAN) used 13 vCPU-minutes.", "A calculation may also rest on runs that weren't added for it."]}}